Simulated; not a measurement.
{"series": "N₂ molecules in amorphous In–Zn oxide (In:Zn = 2:1)", "what_changes": "the site", "about": "These values are gathered from the members' own records, and the series may have further members that aren't given here. A pair of members is compared in the methods that have both. The methods disagree on it if two put it in opposite orders, each by more than any stated margin, and it's otherwise too close to tell if one is within that margin. Signs are counted likewise. A percentage is null where the mean size is within the margin. Agreement between methods doesn't show that they're right.", "quantities": [{"quantity": "the barrier of the lowest hop found at charge 0 (N₂ moves to another place), in eV", "methods_and_checks": ["Plane-wave PAW DFT in our DFT code, in periodic amorphous cells of about 72 metal atoms that a learned potential quenched and r²SCAN relaxed. r²SCAN found the structures, and the hybrids are single points there. DD-PBE0 has 1/ε∞ of exact exchange, and HISS is a double range-separated hybrid. Each site is an O that was chosen beside its cell's widest void. \"HSE06, relaxed\" is no single point, but has each structure converged again in HSE06. At each charge DFT relaxed starting structures about the site. Where a first round of those gave a form of the wanted sort, with an even number of electrons, a learned potential proposed more. The lowest form of that sort was taken, which needn't be the lowest in the cell. Where hops were searched, it then settled, step by step, into any lower minimum that it reaches with its charge kept, either over less than 0.2 eV or, if that minimum is no hop away, by a way no higher than its lowest hop. The film wasn't annealed about it. Only whole, neutral N₂ was searched. The first starts lay within about 3.5 Å of the chosen O, and were followed wherever they relaxed to. No dispersion correction was added, which would lower a molecule's energy in the film. Its turning and rattling are treated as harmonic vibrations, which is crude in a wide void. A hop moves the defect by over 1.5 Å, or changes which anions are bonded to each other. It keeps its charge all the way, and in r²SCAN has a barrier back of at least 0.15 eV. Ways on which the charge leaves for a band weren't aimed at, and don't count. A hop may only cross the void that it's in, and leaving that can take several times as much, so the lowest doesn't show how mobile it is. It starts beside its cell's widest void, so the barriers to leaving that are probably higher than those between narrower places. A hop's barrier is r²SCAN's highest saddle over the start, with no zero-point energy or correction for images. Where it has several, those within 0.1 eV of that one were tested too, and some lower ones, as where its prefactor is large. Its rate adds the waiting time over any of them that lengthens the wait by a quarter or more in some method. An untested one may still be the slowest. A rate is along that one way, and counts no time in any minimum but the start. A hop's end may fall further. A single hop may be undone, so these aren't the activation energies of diffusion. A hop is a site's lowest of its sort in r²SCAN, even where the defect would sooner ionise. A site has no value where none of that sort was converged, and may have none where its search suggests a lower one, so those that have one needn't be typical. Nor has it one in a method in which the hop is shallow, with a filled level at its start or a counted saddle over the conduction edge or within 0.3 eV of it. Of a site's hops that end with the same sort of bonds among anions, only the lowest counts, and none does where a lower way was left unjoined. At 14 sites of seven such defects in two compositions, r²SCAN's search was repeated with about twice the starts and paths. Two, of F and Cl in an O's place, found lower starts and hadn't ended. Of the others' 14 lowest barriers, eight stayed within 0.05 eV, and six fell, by 3 to 23%, so a lower hop is often missed. Converged again in cells four times as large, in r²SCAN at the lower cutoff, 13 barriers moved by 0.06 eV (root mean square; 4% of their mean), and one of them by about 20%. Another, which moves 26 atoms, didn't converge there. At the same structures, 94 r²SCAN barriers, none of them O₂'s, differed in VASP by 0.05 eV (root mean square; 4% of their mean), and the oxide ion's by 9%. Against the RPA at the same structures, 131 barriers of F, Cl, N₂ and the oxide ion differed by 8% in r²SCAN, 4% in HSE06, 5% in DD-PBE0 and 14% in HISS (root mean squares, over their mean of 1.3 eV). These defects' prefactors weren't tested, and nor was the harmonic approximation. We know of no measured barrier or rate that is surely this defect's, so these values are unchecked."], "members": [{"member": "cell 1, site 114", "r²SCAN": 1.47, "HSE06": 1.48, "DD-PBE0": 1.48, "HISS": 1.45, "HSE06, relaxed": 1.48}, {"member": "cell 2, site 106", "r²SCAN": 1.95, "HSE06": 2.08, "DD-PBE0": 2.08, "HISS": 2.27}, {"member": "cell 3, site 95", "r²SCAN": 1.2, "HSE06": 1.2, "DD-PBE0": 1.2, "HISS": 1.25, "HSE06, relaxed": 1.2}, {"member": "cell 4, site 95", "r²SCAN": 2.18, "HSE06": 1.99, "DD-PBE0": 2.0, "HISS": 1.8}, {"member": "cell 5, site 146", "r²SCAN": 0.73, "HSE06": 0.63, "DD-PBE0": 0.63, "HISS": 0.62, "HSE06, relaxed": 0.65}, {"member": "cell 6, site 111", "r²SCAN": 1.06, "HSE06": 1.08, "DD-PBE0": 1.08, "HISS": 1.08}, {"member": "cell 7, site 121", "note": "Its defect led to a lower form of the cell.", "r²SCAN": 1.01, "HSE06": 0.81, "DD-PBE0": 0.81, "HISS": 0.48, "HSE06, relaxed": 0.85}, {"member": "cell 8, site 117", "r²SCAN": 1.19, "HSE06": 1.0, "DD-PBE0": 1.0, "HISS": 0.88}], "agreement": {"margin": 0.05, "all methods": {"on_each_member's_sign": {"agree": 8, "disagree": 0}, "on_each_pair's_order": {"agree": 23, "disagree": 3, "too_close_to_tell": 2}}, "HSE06 against r²SCAN": {"on_each_member's_sign": {"agree": 8, "disagree": 0}, "on_each_pair's_order": {"agree": 24, "disagree": 2, "too_close_to_tell": 2}, "mean_difference": -0.065, "mean_absolute_difference_as_percent_of_the_mean_size": 7.8, "mean_absolute_difference_in_changes_between_members_as_percent_of_their_mean_size": 25.2}, "DD-PBE0 against r²SCAN": {"on_each_member's_sign": {"agree": 8, "disagree": 0}, "on_each_pair's_order": {"agree": 24, "disagree": 2, "too_close_to_tell": 2}, "mean_difference": -0.0637, "mean_absolute_difference_as_percent_of_the_mean_size": 7.7, "mean_absolute_difference_in_changes_between_members_as_percent_of_their_mean_size": 25.0}, "HISS against r²SCAN": {"on_each_member's_sign": {"agree": 8, "disagree": 0}, "on_each_pair's_order": {"agree": 23, "disagree": 3, "too_close_to_tell": 2}, "mean_difference": -0.12, "mean_absolute_difference_as_percent_of_the_mean_size": 16.1, "mean_absolute_difference_in_changes_between_members_as_percent_of_their_mean_size": 57.1}, "HSE06, relaxed against r²SCAN": {"on_each_member's_sign": {"agree": 4, "disagree": 0}, "on_each_pair's_order": {"agree": 6, "disagree": 0}, "mean_difference": -0.0575, "mean_absolute_difference_as_percent_of_the_mean_size": 5.7, "mean_absolute_difference_in_changes_between_members_as_percent_of_their_mean_size": 24.5}}}, {"quantity": "the formation energy at charge 0, in eV", "methods_and_checks": ["Plane-wave PAW DFT in our DFT code, in periodic amorphous cells of about 72 metal atoms that a learned potential quenched and r²SCAN relaxed. r²SCAN found the structures, and the hybrids are single points there. DD-PBE0 has 1/ε∞ of exact exchange, and HISS is a double range-separated hybrid. Each site is an O that was chosen beside its cell's widest void. \"HSE06, relaxed\" is no single point, but has each structure converged again in HSE06. At each charge DFT relaxed starting structures about the site. Where a first round of those gave a form of the wanted sort, with an even number of electrons, a learned potential proposed more. The lowest form of that sort was taken, which needn't be the lowest in the cell. Where hops were searched, it then settled, step by step, into any lower minimum that it reaches with its charge kept, either over less than 0.2 eV or, if that minimum is no hop away, by a way no higher than its lowest hop. The film wasn't annealed about it. Only whole, neutral N₂ was searched. The first starts lay within about 3.5 Å of the chosen O, and were followed wherever they relaxed to. No dispersion correction was added, which would lower a molecule's energy in the film. Its turning and rattling are treated as harmonic vibrations, which is crude in a wide void. A formation energy counts from the free molecule at rest. A site that has no such form, as one that traps nothing, has no value. At 30 sites of ten such defects in three compositions, r²SCAN's search was repeated with up to twice the starts and other random shakes. Of their 55 forms, 51 kept their energy within 0.05 eV. The other four differed by 0.3 to 0.5 eV (20 to 35% of r²SCAN's mean gap), two each way, so a search can miss a lower form. In cells four times as large, relaxed again in r²SCAN at the lower cutoff and with no new search, 55 formation energies moved by 0.13 eV, and 39 levels by 0.12 (root mean squares; both about 9% of that gap). Those of charged added O, of two holes and of two trapped electrons moved by up to 0.5. At the same structures, 16 r²SCAN levels differed in VASP by 0.04 eV, and 47 formation energies by 0.08 (root mean squares; 3 and 6% of that gap). No energy or level of this defect in an amorphous film was compared with a measurement, so those and their trends with composition are unchecked."], "members": [{"member": "cell 1, site 114", "r²SCAN": 0.44, "HSE06": 0.77, "DD-PBE0": 0.75, "HISS": 0.61, "HSE06, relaxed": 0.76}, {"member": "cell 2, site 106", "r²SCAN": 1.18, "HSE06": 1.43, "DD-PBE0": 1.42, "HISS": 1.12, "HSE06, relaxed": 1.51}, {"member": "cell 3, site 95", "r²SCAN": 1.16, "HSE06": 1.58, "DD-PBE0": 1.56, "HISS": 1.42, "HSE06, relaxed": 1.56}, {"member": "cell 4, site 95", "r²SCAN": 1.25, "HSE06": 1.66, "DD-PBE0": 1.64, "HISS": 1.47, "HSE06, relaxed": 1.67}, {"member": "cell 5, site 146", "r²SCAN": 1.31, "HSE06": 1.77, "DD-PBE0": 1.76, "HISS": 1.65, "HSE06, relaxed": 1.75}, {"member": "cell 6, site 111", "r²SCAN": 1.65, "HSE06": 2.0, "DD-PBE0": 1.98, "HISS": 1.84, "HSE06, relaxed": 1.97}, {"member": "cell 7, site 121", "r²SCAN": 1.05, "HSE06": 1.47, "DD-PBE0": 1.45, "HISS": 1.33, "HSE06, relaxed": 1.45}, {"member": "cell 8, site 117", "r²SCAN": 1.36, "HSE06": 1.88, "DD-PBE0": 1.85, "HISS": 1.84}], "agreement": {"margin": 0.05, "all methods": {"on_each_member's_sign": {"agree": 8, "disagree": 0}, "on_each_pair's_order": {"agree": 23, "disagree": 1, "too_close_to_tell": 4}}, "HSE06 against r²SCAN": {"on_each_member's_sign": {"agree": 8, "disagree": 0}, "on_each_pair's_order": {"agree": 25, "disagree": 0, "too_close_to_tell": 3}, "mean_difference": 0.395, "mean_absolute_difference_as_percent_of_the_mean_size": 33.6, "mean_absolute_difference_in_changes_between_members_as_percent_of_their_mean_size": 26.2}, "DD-PBE0 against r²SCAN": {"on_each_member's_sign": {"agree": 8, "disagree": 0}, "on_each_pair's_order": {"agree": 25, "disagree": 0, "too_close_to_tell": 3}, "mean_difference": 0.376, "mean_absolute_difference_as_percent_of_the_mean_size": 32.0, "mean_absolute_difference_in_changes_between_members_as_percent_of_their_mean_size": 25.3}, "HISS against r²SCAN": {"on_each_member's_sign": {"agree": 8, "disagree": 0}, "on_each_pair's_order": {"agree": 23, "disagree": 1, "too_close_to_tell": 4}, "mean_difference": 0.235, "mean_absolute_difference_as_percent_of_the_mean_size": 21.3, "mean_absolute_difference_in_changes_between_members_as_percent_of_their_mean_size": 46.9}, "HSE06, relaxed against r²SCAN": {"on_each_member's_sign": {"agree": 7, "disagree": 0}, "on_each_pair's_order": {"agree": 20, "disagree": 0, "too_close_to_tell": 1}, "mean_difference": 0.376, "mean_absolute_difference_as_percent_of_the_mean_size": 32.7, "mean_absolute_difference_in_changes_between_members_as_percent_of_their_mean_size": 14.9}}}]}